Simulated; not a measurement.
{"property": "nucleation of a metal on a surface: a small cluster, flat against heaped", "metal": "Cu", "atoms": 6, "substrate": "β-Si₃N₄(10-10) with 4.5 NH₂ and 4.5 NH per nm²", "series": ["Cu clusters on β-Si₃N₄(10-10) with 4.5 NH₂ and 4.5 NH per nm², by the number of atoms", "Clusters of 6 atoms on β-Si₃N₄(10-10) with 4.5 NH₂ and 4.5 NH per nm², by the metal", "Clusters of 6 Cu atoms, by the substrate"], "slab": "The slab was cut from the bulk crystal, with six planes of Si. Its lowest layers are held at the bulk's places, and their cut bonds are capped with H. Its top was annealed with the learned potential PET-MAD-S 1.6, and r²SCAN+rVV10 then chose among several forms. Its cell has 120 atoms.", "method": "Plane-wave PAW DFT, with a dipole correction, a 2×2 k-mesh and 0.03 eV of Gaussian smearing, from which the energies are extrapolated to none. r²SCAN+rVV10 (cutoff 510 eV) chose the structures. PBEsol (510 eV) and rev-vdW-DF2 (510 eV) relaxed those again wherever they give a value, with no wider search. All are on r²SCAN+rVV10's lattice. HSE06+D3(BJ) (510 eV) gives single points on r²SCAN+rVV10's structures. In the DFT code each final energy had a search for lower electronic states with collinear spins, which doesn't try every magnetic order. There is no spin–orbit, zero-point or thermal term, and no vibrations were calculated. The free atom is in each method's lowest state, which needn't be the real atom's.", "search": "The learned potentials PET-MAD-S v1.6.0 and PET-OMat-S v1.0.0 (with D3) and a third one relaxed 530 random, grown and altered starts, and any that split or came within 4.3 Å of its periodic image was dropped. r²SCAN+rVV10 at 450 eV on a 1×1 k-mesh shifted off Γ began to relax 22 of their low structures, and went on with 8, of which 3 had the full settings. A potential also chose some of the relaxations' steps, but every structure here ends on DFT's own forces (at most 0.06 eV/Å, or 0.08 in the other relaxed methods).", "definitions": "A cluster is heaped if an atom sits on top of others, or stands over 1.2 Å above one and clearly further from the slab, so an upright one counts. Any other is called flat, and can be tilted, puckered or even three-dimensional. Either may be a saddle. One under which a bond of the slab has parted counts apart, as reacted. Reactions, alloying and defects weren't searched for. But for their difference, the energies are of the lower of flat and heaped, and a positive binding is a gain.", "known_errors": "This method missed our own marks against measurements. In r²SCAN+rVV10, dimers' binding on metals had a median error of 47% (0.09 eV; always guessing the measured median gives 34%), too strong in 6 of 14, with the right sign in 10 of 11 changes over 0.1 eV. Lone atoms' binding, nearly all on metals, had a median error of 26% (0.53 eV; always guessing the measured median gives 15%), too strong in 21 of 26, with the right sign in 48 of 62 changes over 0.1 eV. Whether the flat cluster of six is the lower gave the observed wetting in 50 of 59 pairs, and wrongly said 'wets' in 9 and 'does not wet' in 0, while guessing that metals alone are wetted gets 50. No nitride, silica or passivated face was among these. A search of twice the effort from another seed, on 25 random pairs of this sort, ended over 0.1 eV lower for 8 of 129 structures and as much higher for 1 (by at most 1.2 eV, or 11% of that one's binding against free atoms). It found 6 forms that the first hadn't, and missed 3. With a denser mesh (and a metal one layer thicker) or a wider sheet, the binding per atom of 12 clusters of four against free atoms moved by at most 0.09 eV (2%). Heaped less flat moved by at most 0.11 eV (10% of its mean size), but for one case whose new search missed the lowest heap, by 2.0 eV.", "doubts": ["Some of these results are doubtful; see the notes after them."], "energies_eV": {"heaped less flat, for the whole cluster (positive if flat is lower)": {"r²SCAN+rVV10": -0.33, "PBEsol": -0.43, "rev-vdW-DF2": -0.18, "HSE06+D3(BJ)": -0.07}, "binding per atom, against lone adatoms": {"r²SCAN+rVV10": 1.41, "PBEsol": 1.54, "rev-vdW-DF2": 1.32, "HSE06+D3(BJ)": 1.25}, "binding of the last atom, against a lone adatom": {"r²SCAN+rVV10": 1.99, "PBEsol": 2.14, "rev-vdW-DF2": 1.88}, "energy per atom over the bulk metal": {"r²SCAN+rVV10": 1.46, "PBEsol": 1.39, "rev-vdW-DF2": 1.25}, "binding per atom, against free atoms": {"r²SCAN+rVV10": 2.68, "PBEsol": 2.68, "rev-vdW-DF2": 2.35, "HSE06+D3(BJ)": 2.24}, "binding against two clusters, of 4 and 2 atoms": {"r²SCAN+rVV10": 1.72, "PBEsol": 1.83, "rev-vdW-DF2": 1.12, "HSE06+D3(BJ)": 1.11}, "binding against two clusters, of 3 and 3 atoms": {"r²SCAN+rVV10": 2.23, "PBEsol": 2.35, "rev-vdW-DF2": 1.91}}, "agreement_on_the_sign": {"heaped less flat, for the whole cluster (positive if flat is lower)": "all 4 methods agree", "binding per atom, against lone adatoms": "all 4 methods agree"}, "structures_in_r²SCAN+rVV10": {"surface_cell_ang": [[11.56, 0.0], [-1.57, 11.45]], "flat": {"shape": "planar", "raised_atoms": 0, "distances_between_neighbours_ang": [2.25, 2.25, 2.32, 2.32, 2.42, 2.43, 2.44, 2.44, 2.44], "each_atom's_nearest_in_the_slab_ang": ["H 2.53, H 2.54", "N 2.10", "H 2.59, H 2.59, H 2.96", "H 2.54, H 2.54", "N 2.02", "N 2.02"], "heights_over_the_clean_slab's_highest_atom_but_H_ang": [1.08, 0.7, 0.93, 1.08, 0.58, 0.58], "largest_move_of_a_slab_atom_but_H_ang": 0.4, "bader_charge_e": -0.02, "atoms'_Hirshfeld_moments_muB": [0.0, 0.0, 0.0, 0.0, 0.0, 0.0], "moment_of_the_cell_muB": 0.0, "highest_filled_and_lowest_empty_level_on_the_mesh_from_the_vacuum_eV": [-3.41, -2.46], "binding_within_the_cluster_lifted_off_and_frozen_eV": 11.94, "binding_of_that_frozen_cluster_to_the_slab_eV": 3.81, "distance_to_its_periodic_image_ang": 7.1, "atoms_from_its_middle_ang": ["Cu 1.99 -0.74 0.25", "Cu 1.37 1.59 -0.12", "Cu -0.20 -0.23 0.11", "Cu -1.02 1.86 0.26", "Cu -2.48 -0.02 -0.25", "Cu 0.35 -2.46 -0.25"], "nearest_slab_atoms_ang": ["N -0.03 -4.37 -0.77", "N -4.34 -0.62 -0.77", "N 2.68 3.09 -0.79", "H -0.97 -4.45 -0.39", "H -4.35 -1.56 -0.38", "H -2.15 -2.44 -0.15", "H 1.03 -0.83 -2.09", "H 3.96 0.70 -0.42", "H 0.13 4.02 -0.43", "H -0.96 0.91 -2.10", "H 2.33 3.95 -0.38", "H 3.58 2.87 -0.37", "H 0.54 -5.14 -0.41", "H -5.17 -0.13 -0.43", "N -2.79 -1.00 -3.03", "N -0.63 -2.88 -3.02", "N -2.55 -2.97 -0.92", "Si -0.04 -4.43 -2.53", "Si -4.40 -0.63 -2.54", "N 1.72 2.00 -3.23", "H 3.00 -2.53 -2.16", "H -2.91 2.64 -2.17", "Si 2.77 3.19 -2.55"]}, "heaped": {"shape": "three-dimensional", "raised_atoms": 3, "distances_between_neighbours_ang": [2.26, 2.31, 2.33, 2.34, 2.38, 2.38, 2.42, 2.44, 2.44, 2.44, 2.47, 2.48], "each_atom's_nearest_in_the_slab_ang": ["H 2.29", "N 1.98", "N 1.99, H 2.22", "H 3.42", "N 2.00", "H 2.23"], "heights_over_the_clean_slab's_highest_atom_but_H_ang": [1.56, 0.88, -0.24, 1.84, 0.71, 1.44], "largest_move_of_a_slab_atom_but_H_ang": 0.34, "bader_charge_e": -0.1, "atoms'_Hirshfeld_moments_muB": [0.0, 0.0, 0.0, 0.0, 0.0, 0.0], "moment_of_the_cell_muB": 0.0, "highest_filled_and_lowest_empty_level_on_the_mesh_from_the_vacuum_eV": [-3.91, -2.59], "binding_within_the_cluster_lifted_off_and_frozen_eV": 12.25, "binding_of_that_frozen_cluster_to_the_slab_eV": 3.83, "distance_to_its_periodic_image_ang": 7.9, "atoms_from_its_middle_ang": ["Cu 0.15 -1.69 0.53", "Cu -2.02 -0.98 -0.15", "Cu -0.03 -0.04 -1.27", "Cu -0.62 0.61 0.81", "Cu 0.82 2.09 -0.32", "Cu 1.71 0.00 0.41"], "nearest_slab_atoms_ang": ["N -3.37 -2.16 -0.99", "N 0.28 -0.32 -3.22", "N 1.77 3.69 -1.02", "H 1.02 -1.02 -2.96", "H 3.20 1.39 -0.50", "H -0.92 -3.48 -0.42", "H -3.09 -3.09 -0.69", "H 2.71 3.58 -0.65", "H -1.82 1.36 -2.31", "H 1.30 4.51 -0.64", "H -4.32 -1.92 -0.69", "Si -3.24 -2.02 -2.73", "Si 1.27 0.97 -3.90", "Si 1.78 3.73 -2.78", "H -4.95 0.12 -0.41", "N 0.70 2.54 -3.43", "H -0.99 4.67 -0.58", "N -1.94 1.61 -3.29", "N 3.97 1.84 -1.02", "N -1.39 -4.13 -1.05", "Si -0.73 -1.34 -4.26", "N -1.62 -2.38 -3.20"]}}, "states_in_HSE06+D3(BJ)": {"flat": {"moment_of_the_cell_muB": 0.0, "highest_filled_and_lowest_empty_level_on_the_mesh_from_the_vacuum_eV": [-3.54, -2.08]}, "heaped": {"moment_of_the_cell_muB": 0.0, "highest_filled_and_lowest_empty_level_on_the_mesh_from_the_vacuum_eV": [-3.91, -2.18]}, "clean slab": {"band_edges_from_the_vacuum_on_a_2x2_mesh_through_Gamma_eV": [-5.44, -0.76]}, "D3's_part_of_heaped_less_flat_which_can_jump_with_coordination_eV": 0.12}, "lone_adatom": {"binding_against_the_free_atom_eV": {"r²SCAN+rVV10": 1.27, "PBEsol": 1.14, "rev-vdW-DF2": 1.03, "HSE06+D3(BJ)": 0.99}, "in_r²SCAN+rVV10": {"each_atom's_nearest_in_the_slab_ang": ["N 1.97"], "heights_over_the_clean_slab's_highest_atom_but_H_ang": [0.58], "largest_move_of_a_slab_atom_but_H_ang": 0.31, "bader_charge_e": -0.07, "atoms'_Hirshfeld_moments_muB": [0.7], "moment_of_the_cell_muB": 1.0, "highest_filled_and_lowest_empty_level_on_the_mesh_from_the_vacuum_eV": [-3.38, -1.89]}}, "free_atom's_unpaired_electrons": {"r²SCAN+rVV10": 1.0, "PBEsol": 1.0, "rev-vdW-DF2": 1.0, "HSE06+D3(BJ)": 1.0}, "bulk_metal_cohesive_energy_eV": {"r²SCAN+rVV10": 4.14, "PBEsol": 4.08, "rev-vdW-DF2": 3.6}, "clean_slab_in_r²SCAN+rVV10": {"band_edges_from_the_vacuum_on_a_2x2_mesh_through_Gamma_eV": [-4.8, -0.71]}, "other_runs": "Those of the lone adatom, the clean slab and the other references are in this pair's record of two atoms, and each smaller cluster's in its own.", "notes_on_the_results": {"doubts": ["Under the lone adatom, a slab atom over 4.5 Å away moved by 1.2 Å, so its energy may include a change of the surface itself.", "Under the flat cluster, a slab atom over 4.5 Å away moved by 0.9 Å, so its energy may include a change of the surface itself."]}, "run_times": ["relaxations with a learned potential, and not DFT, 5 runs (126 atoms): 2 to 56 s each on one shared H100.", "search for a cluster's structures on the learned potential PET-MAD-S v1.6.0 (126 atoms): 960 s on 8 vCPUs (AMD EPYC).", "search for a cluster's structures on the learned potential PET-OMat-S v1.0.0 (126 atoms): 1,042 s on 8 vCPUs (AMD EPYC).", "r²SCAN+rVV10 points of a first look at a cluster, in the DFT code, 8 runs (126 atoms): 77 to 190 s each on 8 vCPUs (AMD EPYC, Intel Xeon).", "r²SCAN+rVV10 points of a first look at a cluster (first steps chosen on PET-MAD-S v1.6.0, corrected to them), in the DFT code, 8 runs (126 atoms): 136 to 221 s each on 8 vCPUs (AMD EPYC, Intel Xeon).", "r²SCAN+rVV10 points of a first look at a cluster (first steps chosen on PET-OMat-S v1.0.0, corrected to them), in the DFT code, 6 runs (126 atoms): 109 to 179 s each on 8 vCPUs (AMD EPYC, Intel Xeon).", "r²SCAN+rVV10 points that relax a cluster (first steps chosen on PET-MAD-S v1.6.0, corrected to them), in the DFT code, 2 runs (126 atoms): 66 to 86 s each on 8 vCPUs (AMD EPYC).", "r²SCAN+rVV10 points that relax a cluster (first steps chosen on PET-OMat-S v1.0.0, corrected to them), in the DFT code, 2 runs (126 atoms): 99 to 132 s each on 8 vCPUs (AMD EPYC).", "r²SCAN+rVV10 points that relax a cluster, in the DFT code, 4 runs (126 atoms): 50 to 84 s each on 8 vCPUs (AMD EPYC).", "r²SCAN+rVV10 points that relax a cluster, with the search for lower states (first steps chosen on PET-OMat-S v1.0.0, corrected to them), in the DFT code (126 atoms): 303 s on 16 vCPUs (AMD EPYC).", "r²SCAN+rVV10 points that relax a cluster, with the search for lower states, in the DFT code, 2 runs (126 atoms): 469 to 569 s each on 16 vCPUs (AMD EPYC, Intel Xeon).", "PBEsol points that relax a cluster, with the search for lower states (first steps chosen on PET-OMat-S v1.0.0, corrected to them), in the DFT code (126 atoms): 197 s on 16 vCPUs (AMD EPYC).", "rev-vdW-DF2 points that relax a cluster, with the search for lower states (first steps chosen on PET-OMat-S v1.0.0, corrected to them), in the DFT code (126 atoms): 243 s on 16 vCPUs (AMD EPYC).", "HSE06+D3(BJ) single point of a cluster on its slab, with the search for lower states, in the DFT code, 2 runs (126 atoms): 805 to 1,207 s each on 32 vCPUs (AMD EPYC).", "r²SCAN+rVV10 single points of a cluster lifted off its slab, with the search for lower states, in the DFT code, 2 runs (6 atoms): 52 to 448 s each on 8 vCPUs (AMD EPYC).", "PBEsol points that relax a cluster, with the search for lower states, in the DFT code (126 atoms): 308 s on 16 vCPUs (AMD EPYC).", "rev-vdW-DF2 points that relax a cluster, with the search for lower states, in the DFT code (126 atoms): 221 s on 16 vCPUs (AMD EPYC)."]}